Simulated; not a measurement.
{"formula": "CuPd2S4", "space_group": "Cmmm", "property": "Bader charges", "method": {"name": "r²SCAN, with Bader's analysis of the density", "program": "our DFT code", "known_error": "In our tests on over 100 crystals, our DFT code's and VASP's mean charges of an element differed by 0.01 e in the median, and by about 0.3 e at most, in perchlorates, where our DFT code's match a calculation with all the electrons."}, "notes": ["Sites are numbered by element in the order of the structure's list, and are given only where an element's atoms differ by 0.05 e or more.", "A Bader charge is not an oxidation state: in a salt it's usually smaller, and in an alloy it also counts how the atoms share the space.", "Our own script averages the atoms' charges, and gives any maximum of the density on a bond between two like atoms of a non-metal or metalloid to those atoms.", "Electrons between the atoms, as in an electride, count as an atom's unless the density has a maximum there.", "The remaining notes are on the crystal's structure and ground state.", "r²SCAN puts Cu's and Ag's filled d levels too high, so such a compound's gap is typically 0.6 to 1.1 eV too narrow, and can close."], "values": {"mean_charges_e": {"Cu": 0.61, "Pd": 0.57, "S": -0.44}, "charges_of_unlike_sites_e": {"Pd1": 0.54, "Pd2": 0.6, "S1": -0.55, "S2": -0.35, "S3": -0.43}, "mean_basin_volumes_Å3": {"Cu": 13.6, "Pd": 14.2, "S": 20.3}}, "structure": {"cell": {"a": 6.818, "b": 10.387, "c": 6.971}, "sites": [["Cu", "4i", 0, 0.3518, 0], ["Pd", "4f", 0.25, 0.25, 0.5], ["Pd", "4k", 0, 0, 0.2474], ["S", "4g", 0.2477, 0, 0], ["S", "4h", 0.24, 0, 0.5], ["S", "8n", 0, 0.2298, 0.2664]], "relaxed_in": "r²SCAN", "starting_structure": "a guess, made by putting other elements into another crystal's structure, and relaxing or resizing it with learned potentials"}, "ground_state": {"method": "r²SCAN", "program": "our DFT code", "energy_above_hull_meV_per_atom": 34, "magnetic_order": "none"}, "run_times": {"this_property": ["Our DFT code, r²SCAN single point with Bader charges (14 atoms, 384 k-points): 16 s on 16 vCPUs (Intel Xeon)."]}}